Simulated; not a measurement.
{"formula": "Sr2GeSb2", "space_group": "P2_1/c", "property": "effective masses", "method": {"name": "r²SCAN+rVV10 without spin–orbit coupling or phonons, as the bare bands' conductivity masses, averaged over each edge's carriers at 300 K", "program": "The DFT code and BoltzTraP2 26.3.1", "known_error": "In our tests against HSE06 with spin–orbit coupling, r²SCAN's mean masses were 8% off for the electrons of 12 semiconductors and 13% off for the holes of nine, which were mostly too light."}, "notes": ["A carrier's mass is the harmonic mean over directions.", "The distance to the next band is the least at one k-point, among the states within 0.1 eV of the edge.", "Spin–orbit coupling on its heavy atoms can change the masses markedly.", "Coordinates of k are in the reciprocal axes of the conventional cell."], "caution": "The crystal's structure or ground state is in some doubt; see the notes after the results.", "values": {"electron_mass_mₑ": 0.43, "electron_masses_by_direction_mₑ": {"at 9° from c": 0.21, "along b": 0.64, "at 9° from the normal to the bc plane": 1.3}, "electron_density_of_states_mass_mₑ": 0.87, "effective_density_of_conduction_states_at_300_K_per_cm3": 2.1e+19, "conduction_bottom_at": "near k = (0.21, 0, 0.4)", "distance_to_the_next_conduction_band_eV": 0.21, "hole_mass_mₑ": 0.82, "hole_masses_by_direction_mₑ": {"at 20° from the normal to the ab plane": 0.62, "along b": 0.74, "at 14° from [10−1]": 1.4}, "hole_density_of_states_mass_mₑ": 0.82, "effective_density_of_valence_states_at_300_K_per_cm3": 1.9e+19, "valence_top_at": "Γ", "distance_to_the_next_valence_band_eV": 0.05}, "structure": {"cell": {"a": 8.881, "b": 9.68, "c": 7.779, "beta": 105.75}, "sites": [["Sr", "4e", -0.0115, 0.1348, 0.2439], ["Sr", "4e", 0.4838, 0.6622, 0.1116], ["Ge", "4e", 0.3661, 0.0411, 0.9813], ["Sb", "4e", 0.2356, 0.6045, 0.6838], ["Sb", "4e", 0.243, 0.1142, 0.6519]], "relaxed_in": "r²SCAN+rVV10", "starting_structure": "a guess, made by putting other elements into a known structure and scaling its cell"}, "ground_state": {"method": "r²SCAN+rVV10", "program": "dft", "energy_above_hull_meV_per_atom": 36, "magnetic_order": "none"}, "notes_on_the_results": {"notes": ["The remaining notes are on the crystal's structure and ground state.", "In r²SCAN+rVV10, a gap as narrow as this crystal's is often half the real one, or less."]}, "run_times": {"this_property": ["r²SCAN+rVV10 single point with band energies, 7 runs (20 atoms, 36 k-points): from 11 s (bands at 1 k-point) to 63 s (bands at 320 k-points) on 16 vCPUs (AMD EPYC), summing to 4.7 min.", "BoltzTraP2, band interpolation and Boltzmann transport (20 atoms, 5 bands, 727 irreducible k-points): 15 s on 4 vCPUs (AMD EPYC).", "Together these used 77 vCPU-minutes."]}}